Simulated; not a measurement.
{"series": "Reactions with Al(CH3)3 in the gas: exchange of ligands, by its Al–CH3, at a precursor's I", "what_changes": "the precursor, which may be a fragment of one or the product of its earlier exchanges, and may never have been made", "about": "These values are gathered from the members' own records, and the series may have further members that aren't given here. A pair of members is compared in the methods that have both. The methods disagree on it if two put it in opposite orders, each by more than any stated margin, and it's otherwise too close to tell if one is within that margin. Signs are counted likewise. A percentage is null where the mean size is within the margin. Agreement between methods doesn't show that they're right.", "quantities": [{"quantity": "the reaction's enthalpy at 298 K, in kJ/mol", "methods_and_checks": ["Single points in def2-TZVPD in PySCF, on ωB97X-D3(BJ) structures (or in a few cases ωB97X-V's) that the learned potential OrbMol-v2 proposed, with harmonic thermal terms. Each is one reaction of free molecules in the gas, which was listed by rule, and the pair may react faster in another way. Against measurements on small molecules, ωB97M-V missed three of our five marks. Its reaction enthalpies are off by 7 kJ/mol on average (8%) in 27 cases with no transition metal, which passed, and by 20 (24%) in 14 with one, which missed. Its 16 rates of abstraction are off threefold on average, which passed. Its 12 other rates are off twentyfold, and their changes between like cases by 106%, which missed. The worst are its only two of transition metals: Ti(NMe2)4 with NH3 is ten million times too slow, for no known reason, and Fe(CO)4 with H2, which changes spin, 20,000 times too fast. Its 20 activation energies are off by 7 kJ/mol (42%), which missed. In that order CCSD(T), which lacks that Ti case, is off by 6%, 16%, elevenfold, eightfold and 21%. Four more cases have no calculated rate. Nearly all the rates are of silanes and germanes, and none is of Mo, W, Ru, Rh or Ir, nor of an exchange between centres, a silylation, an addition to an oxo or a transfer of O."], "members": [{"member": "CuI + Al(CH3)3 → Cu(CH3) + Al(CH3)2I", "note": "Its own record has doubts.", "ωB97M-V": 29.6, "PW6B95-D3(BJ)": 25.2, "PBE0-D3(BJ)": 23.2, "r²SCAN-D4": 9.5}, {"member": "Hf(CH3)2I2 + Al(CH3)3 → Hf(CH3)3I + Al(CH3)2I", "ωB97M-V": 28.6, "PW6B95-D3(BJ)": 32.3, "PBE0-D3(BJ)": 29.4, "r²SCAN-D4": 29.9}, {"member": "Hf(CH3)3I + Al(CH3)3 → Hf(CH3)4 + Al(CH3)2I", "ωB97M-V": 38.4, "PW6B95-D3(BJ)": 39.1, "PBE0-D3(BJ)": 36.9, "r²SCAN-D4": 38.2}, {"member": "Hf(CH3)I3 + Al(CH3)3 → Hf(CH3)2I2 + Al(CH3)2I", "ωB97M-V": 18.5, "PW6B95-D3(BJ)": 24.6, "PBE0-D3(BJ)": 20.8, "r²SCAN-D4": 20.4}, {"member": "HfI4 + Al(CH3)3 → Hf(CH3)I3 + Al(CH3)2I", "note": "Its own record has doubts.", "ωB97M-V": 8.9, "PW6B95-D3(BJ)": 17.6, "PBE0-D3(BJ)": 12.9, "r²SCAN-D4": 11.6}, {"member": "MoI4 + Al(CH3)3 → Mo(CH3)I3 + Al(CH3)2I (MoI4 as a triplet) (Mo(CH3)I3 as a triplet)", "ωB97M-V": -36.1, "PW6B95-D3(BJ)": -20.9, "PBE0-D3(BJ)": -28.2, "r²SCAN-D4": -27.3}, {"member": "MoO2I2 + Al(CH3)3 → MoO2(CH3)I + Al(CH3)2I", "note": "Its own record has doubts.", "ωB97M-V": -40.3, "PW6B95-D3(BJ)": -30.8, "PBE0-D3(BJ)": -34.7, "r²SCAN-D4": -30.9}, {"member": "NbI5 + Al(CH3)3 → Nb(CH3)I4 + Al(CH3)2I", "ωB97M-V": -44.1, "PW6B95-D3(BJ)": -25.9, "PBE0-D3(BJ)": -32.1, "r²SCAN-D4": -32.4}, {"member": "SiH2I2 + Al(CH3)3 → SiH2ICH3 + Al(CH3)2I", "ωB97M-V": -90.8, "PW6B95-D3(BJ)": -88.5, "PBE0-D3(BJ)": -89.9, "r²SCAN-D4": -90.6}, {"member": "Ta(CH3)2I3 + Al(CH3)3 → Ta(CH3)3I2 + Al(CH3)2I", "note": "Its own record has doubts.", "ωB97M-V": -23.7, "PW6B95-D3(BJ)": -13.3, "PBE0-D3(BJ)": -18.3, "r²SCAN-D4": -19.0}, {"member": "Ta(CH3)3I2 + Al(CH3)3 → Ta(CH3)4I + Al(CH3)2I", "note": "Its own record has doubts.", "ωB97M-V": 2.2, "PW6B95-D3(BJ)": 12.6, "PBE0-D3(BJ)": 9.1, "r²SCAN-D4": 7.1}, {"member": "TaI5 + Al(CH3)3 → Ta(CH3)I4 + Al(CH3)2I", "note": "Its own record has doubts.", "ωB97M-V": -41.2, "PW6B95-D3(BJ)": -25.7, "PBE0-D3(BJ)": -32.0, "r²SCAN-D4": -33.8}, {"member": "Ti(CH3)2I2 + Al(CH3)3 → Ti(CH3)3I + Al(CH3)2I", "note": "Its own record has doubts.", "ωB97M-V": 12.5, "PW6B95-D3(BJ)": 20.9, "PBE0-D3(BJ)": 17.6, "r²SCAN-D4": 21.0}, {"member": "Ti(CH3)3I + Al(CH3)3 → Ti(CH3)4 + Al(CH3)2I", "ωB97M-V": 26.3, "PW6B95-D3(BJ)": 30.6, "PBE0-D3(BJ)": 28.2, "r²SCAN-D4": 30.6}, {"member": "Ti(CH3)I3 + Al(CH3)3 → Ti(CH3)2I2 + Al(CH3)2I", "note": "Its own record has doubts.", "ωB97M-V": -2.4, "PW6B95-D3(BJ)": 10.6, "PBE0-D3(BJ)": 6.6, "r²SCAN-D4": 10.9}, {"member": "TiI4 + Al(CH3)3 → Ti(CH3)I3 + Al(CH3)2I", "note": "Its own record has doubts.", "ωB97M-V": -17.4, "PBE0-D3(BJ)": -4.5, "r²SCAN-D4": 0.7}], "agreement": {"margin": 4.0, "all methods": {"on_each_member's_sign": {"agree": 13, "disagree": 0, "too_close_to_tell": 3}, "on_each_pair's_order": {"agree": 101, "disagree": 2, "too_close_to_tell": 17}}, "PBE0-D3(BJ) against ωB97M-V": {"on_each_member's_sign": {"agree": 14, "disagree": 0, "too_close_to_tell": 2}, "on_each_pair's_order": {"agree": 107, "disagree": 0, "too_close_to_tell": 13}, "mean_difference": 4.75, "mean_absolute_difference_as_percent_of_the_mean_size": 19.9, "mean_absolute_difference_in_changes_between_members_as_percent_of_their_mean_size": 14.3}, "r²SCAN-D4 against ωB97M-V": {"on_each_member's_sign": {"agree": 13, "disagree": 0, "too_close_to_tell": 3}, "on_each_pair's_order": {"agree": 104, "disagree": 2, "too_close_to_tell": 14}, "mean_difference": 4.81, "mean_absolute_difference_as_percent_of_the_mean_size": 25.5, "mean_absolute_difference_in_changes_between_members_as_percent_of_their_mean_size": 21.1}, "PW6B95-D3(BJ) against ωB97M-V": {"on_each_member's_sign": {"agree": 13, "disagree": 0, "too_close_to_tell": 2}, "on_each_pair's_order": {"agree": 95, "disagree": 0, "too_close_to_tell": 10}, "mean_difference": 8.13, "mean_absolute_difference_as_percent_of_the_mean_size": 29.5, "mean_absolute_difference_in_changes_between_members_as_percent_of_their_mean_size": 17.0}}}, {"quantity": "the enthalpy of the fastest path's highest saddle over the free reactants at 298 K, in kJ/mol", "methods_and_checks": ["Single points in def2-TZVPD in PySCF, on ωB97X-D3(BJ) structures (or in a few cases ωB97X-V's) that the learned potential OrbMol-v2 proposed, with harmonic thermal terms. Each is one reaction of free molecules in the gas, which was listed by rule, and the pair may react faster in another way. Against measurements on small molecules, ωB97M-V missed three of our five marks. Its reaction enthalpies are off by 7 kJ/mol on average (8%) in 27 cases with no transition metal, which passed, and by 20 (24%) in 14 with one, which missed. Its 16 rates of abstraction are off threefold on average, which passed. Its 12 other rates are off twentyfold, and their changes between like cases by 106%, which missed. The worst are its only two of transition metals: Ti(NMe2)4 with NH3 is ten million times too slow, for no known reason, and Fe(CO)4 with H2, which changes spin, 20,000 times too fast. Its 20 activation energies are off by 7 kJ/mol (42%), which missed. In that order CCSD(T), which lacks that Ti case, is off by 6%, 16%, elevenfold, eightfold and 21%. Four more cases have no calculated rate. Nearly all the rates are of silanes and germanes, and none is of Mo, W, Ru, Rh or Ir, nor of an exchange between centres, a silylation, an addition to an oxo or a transfer of O."], "members": [{"member": "HfI4 + Al(CH3)3 → Hf(CH3)I3 + Al(CH3)2I", "note": "Its own record has doubts.", "ωB97M-V": -3.2, "PW6B95-D3(BJ)": -2.4, "PBE0-D3(BJ)": 0.4, "r²SCAN-D4": 13.9}, {"member": "MoO2I2 + Al(CH3)3 → MoO2(CH3)I + Al(CH3)2I", "note": "Its own record has doubts.", "ωB97M-V": -32.3, "PW6B95-D3(BJ)": -45.5, "PBE0-D3(BJ)": -40.9, "r²SCAN-D4": -46.0}, {"member": "SiH2I2 + Al(CH3)3 → SiH2ICH3 + Al(CH3)2I", "ωB97M-V": 68.2, "PW6B95-D3(BJ)": 54.9, "PBE0-D3(BJ)": 54.0, "r²SCAN-D4": 61.2}, {"member": "Ta(CH3)3I2 + Al(CH3)3 → Ta(CH3)4I + Al(CH3)2I", "note": "Its own record has doubts.", "ωB97M-V": -16.8, "PW6B95-D3(BJ)": -20.6, "PBE0-D3(BJ)": -16.1, "r²SCAN-D4": -11.0}, {"member": "Ti(CH3)2I2 + Al(CH3)3 → Ti(CH3)3I + Al(CH3)2I", "note": "Its own record has doubts.", "ωB97M-V": 17.3, "PW6B95-D3(BJ)": 11.3, "PBE0-D3(BJ)": 12.0, "r²SCAN-D4": 24.0}, {"member": "Ti(CH3)I3 + Al(CH3)3 → Ti(CH3)2I2 + Al(CH3)2I", "note": "Its own record has doubts.", "ωB97M-V": -7.7, "PW6B95-D3(BJ)": -17.5, "PBE0-D3(BJ)": -14.1, "r²SCAN-D4": -5.8}, {"member": "TiI4 + Al(CH3)3 → Ti(CH3)I3 + Al(CH3)2I", "note": "Its own record has doubts.", "ωB97M-V": -1.5, "PBE0-D3(BJ)": -9.3, "r²SCAN-D4": 1.1}], "agreement": {"margin": 4.0, "all methods": {"on_each_member's_sign": {"agree": 5, "disagree": 0, "too_close_to_tell": 2}, "on_each_pair's_order": {"agree": 19, "disagree": 0, "too_close_to_tell": 2}}, "PBE0-D3(BJ) against ωB97M-V": {"on_each_member's_sign": {"agree": 5, "disagree": 0, "too_close_to_tell": 2}, "on_each_pair's_order": {"agree": 19, "disagree": 0, "too_close_to_tell": 2}, "mean_difference": -5.43, "mean_absolute_difference_as_percent_of_the_mean_size": 31.7, "mean_absolute_difference_in_changes_between_members_as_percent_of_their_mean_size": 19.8}, "r²SCAN-D4 against ωB97M-V": {"on_each_member's_sign": {"agree": 5, "disagree": 0, "too_close_to_tell": 2}, "on_each_pair's_order": {"agree": 20, "disagree": 0, "too_close_to_tell": 1}, "mean_difference": 1.91, "mean_absolute_difference_as_percent_of_the_mean_size": 37.3, "mean_absolute_difference_in_changes_between_members_as_percent_of_their_mean_size": 32.9}, "PW6B95-D3(BJ) against ωB97M-V": {"on_each_member's_sign": {"agree": 5, "disagree": 0, "too_close_to_tell": 1}, "on_each_pair's_order": {"agree": 14, "disagree": 0, "too_close_to_tell": 1}, "mean_difference": -7.55, "mean_absolute_difference_as_percent_of_the_mean_size": 32.2, "mean_absolute_difference_in_changes_between_members_as_percent_of_their_mean_size": 16.8}}}]}